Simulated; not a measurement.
{"formula": "Ag2B2Se3S", "space_group": "C2", "property": "phonon spectrum", "method": {"name": "harmonic phonons by finite displacements in r²SCAN", "program": "The DFT code for the forces and phonopy 4.13 for the dynamical matrices, with our own scripts for the force constants, their interpolation and the sums", "known_error": "In our tests of r²SCAN on insulators without moments, the highest optical frequency at Γ, without any longitudinal shift, was typically 1.3% from the measured one (91 crystals) and the entropy at 298 K 1.2% (62), with nine in ten within about 6 and 4%, but one soft polar mode was 30% too low. Those tests had phonopy's usual interpolation, and not this one, which hasn't been tested against measurement. It's least sure for the softest sound waves, which it can make too stiff or too soft, and so for the displacements, above all in layers, chains or molecules."}, "notes": ["The force constants are from frozen waves at 6 distinct wavevectors, on a superlattice that is at least 11 Å across.", "The LO–TO splitting is from Born charges and ε∞ found by perturbation theory with r²SCAN.", "The optical frequencies at Γ are without the shift of the longitudinal modes.", "The sums over the modes are given whether or not the crystal survives to each temperature, and leave out anharmonicity and thermal expansion.", "An instability between the calculated wavevectors could be missed, as could a weak one to a uniform strain.", "The Debye temperature is that of a Debye spectrum with the same mean frequency, and can lie far from the usual one, which rests on the sound waves.", "Wavevectors q are in the reciprocal axes of the conventional cell.", "The remaining notes are on the crystal's structure and ground state.", "r²SCAN puts Cu's and Ag's filled d levels too high, so such a compound's gap is typically 0.6 to 1.1 eV too narrow, and can close."], "caution": "The crystal's structure or ground state is in some doubt; see the notes after the results.", "values": {"has_imaginary_modes": false, "highest_frequency_cm-1": 665, "optical_frequencies_at_gamma_cm-1": [37, 38, 62, 79, 113, 117, 151, 165, 191, 208, 220, 223, 252, 309, 313, 435, 492, 542, 546, 604, 632], "highest_longitudinal_frequency_at_gamma_cm-1": 647, "frequencies_at_zone_boundary_cm-1": {"q = (1, 0, 1/2)": [24, 47, 52, 60, 71, 83, 108, 115, 138, 152, 164, 177, 202, 213, 216, 243, 296, 306, 457, 472, 532, 606, 624, 631], "q = (1, 0, 0)": [27, 37, 55, 61, 67, 71, 133, 148, 151, 157, 166, 173, 185, 196, 205, 228, 293, 307, 475, 480, 508, 589, 628, 665], "q = (1/2, 1/2, 0)": [28, 47, 58, 60, 68, 79, 102, 122, 137, 150, 158, 172, 194, 196, 230, 251, 295, 316, 451, 516, 532, 571, 593, 654], "q = (0, 0, 1/2)": [40, 46, 54, 58, 70, 74, 105, 125, 136, 152, 164, 166, 169, 211, 219, 249, 308, 326, 484, 497, 513, 579, 612, 628], "q = (1/2, 1/2, 1/2)": [44, 50, 51, 54, 60, 64, 121, 127, 151, 158, 164, 167, 184, 208, 213, 254, 295, 322, 479, 504, 552, 567, 618, 625]}, "dispersion_cm-1": {"(ζ, 0, 0)": {"ζ = 0": [0, 0, 0, 37, 38, 62, 83, 113, 117, 151, 165, 192, 208, 220, 223, 253, 309, 314, 459, 492, 546, 548, 606, 632], "ζ = 1/4*": [13, 19, 35, 41, 44, 62, 87, 115, 120, 151, 165, 190, 207, 215, 222, 253, 303, 315, 460, 490, 534, 563, 607, 637], "ζ = 1/2*": [21, 29, 53, 54, 56, 63, 106, 123, 129, 149, 164, 186, 202, 207, 215, 249, 295, 313, 464, 485, 523, 578, 613, 649], "ζ = 3/4*": [25, 34, 55, 60, 65, 68, 128, 137, 143, 150, 163, 183, 187, 202, 207, 237, 292, 309, 471, 481, 512, 586, 623, 660], "ζ = 1": [27, 37, 55, 61, 67, 71, 133, 148, 151, 157, 166, 173, 185, 196, 205, 228, 293, 307, 475, 480, 508, 589, 628, 665]}, "(0, ζ, 0)": {"ζ = 0": [0, 0, 0, 37, 38, 62, 79, 113, 124, 151, 166, 191, 208, 220, 223, 252, 309, 313, 435, 500, 542, 554, 604, 647], "ζ = 1/4*": [25, 34, 39, 52, 59, 70, 92, 115, 117, 146, 160, 180, 202, 223, 223, 252, 309, 311, 439, 509, 540, 556, 600, 650], "ζ = 1/2*": [42, 46, 51, 62, 70, 81, 109, 127, 133, 145, 150, 162, 194, 216, 222, 249, 306, 308, 452, 516, 527, 577, 590, 655], "ζ = 3/4*": [34, 51, 54, 60, 68, 74, 118, 148, 148, 152, 158, 166, 189, 203, 211, 238, 298, 307, 467, 499, 510, 587, 612, 662], "ζ = 1": [27, 37, 55, 61, 67, 71, 133, 148, 151, 157, 166, 173, 185, 196, 205, 228, 293, 307, 475, 480, 508, 589, 628, 665]}, "(0, 0, ζ)": {"ζ = 0": [0, 0, 0, 37, 39, 62, 79, 117, 118, 152, 165, 191, 208, 220, 223, 253, 309, 313, 457, 492, 543, 546, 619, 632], "ζ = 1/8*": [18, 19, 36, 41, 43, 63, 83, 117, 119, 150, 162, 191, 208, 215, 221, 254, 309, 316, 459, 493, 538, 552, 617, 633], "ζ = 1/4*": [31, 32, 43, 54, 61, 71, 92, 119, 123, 146, 155, 186, 203, 209, 218, 253, 308, 320, 467, 495, 529, 561, 616, 633], "ζ = 3/8*": [38, 44, 46, 61, 66, 77, 100, 125, 137, 144, 151, 176, 187, 210, 218, 250, 308, 324, 477, 497, 519, 573, 614, 630], "ζ = 1/2": [40, 46, 54, 58, 70, 74, 105, 125, 136, 152, 164, 166, 169, 211, 219, 249, 308, 326, 484, 497, 513, 579, 612, 628]}}, "density_of_states": {"bin_width_cm-1": 40, "percent_of_modes": [4, 21, 5, 14, 10, 9, 4, 8, 1, 0, 0, 4, 5, 4, 4, 6, 2]}, "mean_frequency_cm-1": 249, "mean_frequency_by_element_cm-1": {"Ag": 76, "B": 516, "Se": 171, "S": 297}, "debye_temperature_of_the_mean_frequency_K": 478, "widest_gap_cm-1": 109, "branch_groups": [{"branches": 16, "range_cm-1": [0, 254], "kinetic_energy_percent": {"Se": 52, "Ag": 37}}, {"branches": 2, "range_cm-1": [292, 326], "kinetic_energy_percent": {"S": 64, "Se": 23, "B": 11}}, {"branches": 6, "range_cm-1": [435, 665], "kinetic_energy_percent": {"B": 90}}], "zero_point_energy_meV_per_atom": 46.4, "vibrational_free_energy_meV_per_atom": {"50 K": 45, "100 K": 41, "200 K": 23, "298 K": -5, "600 K": -129, "1000 K": -352}, "vibrational_entropy_J_per_K_mol_atoms": {"50 K": 5.0, "100 K": 12.0, "200 K": 23.0, "298 K": 31.0, "600 K": 46.9, "1000 K": 59.3}, "isochoric_heat_capacity_J_per_K_mol_atoms": {"50 K": 7.3, "100 K": 13.0, "200 K": 18.6, "298 K": 21.3, "600 K": 23.8, "1000 K": 24.5}, "isochoric_specific_heat_at_298_K_J_per_g_K": 0.336, "mean_on_site_force_constant_N_per_m": {"Ag": 50, "B": 180, "Se": 171, "S": 200}, "rms_displacement_along_one_axis_at_298_K_Å": {"Ag": 0.148, "B": 0.093, "Se": 0.099, "S": 0.094}, "rms_displacement_along_one_axis_at_0_K_Å": {"Ag": 0.051, "B": 0.06, "Se": 0.041, "S": 0.049}, "rms_displacement_by_axis_at_298_K_Å": {"Ag": {"a": 0.163, "b": 0.136, "c": 0.152}, "B": {"a": 0.092, "b": 0.093, "c": 0.092}, "Se": {"a": 0.111, "b": 0.091, "c": 0.089}, "S": {"a": 0.088, "b": 0.088, "c": 0.09}}}, "structure": {"cell": {"a": 10.327, "b": 5.816, "c": 5.63, "beta": 120.14}, "sites": [["Ag", "4c", 0.1112, 0, 0.8799], ["B", "4c", 0.1215, 0.4686, 0.3835], ["Se", "2a", 0, 0.6316, 0], ["Se", "4c", 0.2601, 0.2323, 0.3364], ["S", "2b", 0, 0.3084, 0.5]], "relaxed_in": "r²SCAN", "starting_structure": "a guess, made by putting other elements into a known structure and scaling its cell"}, "ground_state": {"method": "r²SCAN", "program": "dft", "energy_above_hull_meV_per_atom": 64, "magnetic_order": "none"}, "notes_on_the_results": {"notes": ["For the interpolation, each force constant, apart from the dipoles' part, which is summed by Ewald's method, is shared among its pair's periodic images, with weights that fall as the seventh power of their distance, and the shares are then adjusted to meet Born and Huang's conditions of rotational invariance and zero stress. That leaves the modes at the superlattice's own wavevectors as they were calculated.", "The zone's boundary is listed only where a wave doubles the cell. The softest mode there has 50% of its kinetic energy on Ag and 48% on Se. Se moves furthest.", "The dispersion's lines are in the reciprocal axes of the conventional cell, and run from Γ up to the wave that doubles the primitive cell. A point with * is interpolated, which is least sure for the lowest branches, and can make a real mode imaginary, or an imaginary one real. At ζ = 0 the longitudinal modes have their shift for that direction.", "The remaining notes are on the crystal's structure and ground state.", "The crystal's relaxation moved far from the starting structure."]}, "run_times": {"this_property": ["r²SCAN single point, 27 runs (8 atoms, 192 k-points): 24 to 35 s each on 4 vCPUs (AMD EPYC), summing to 14 min.", "r²SCAN single point, 87 runs (16 atoms, 96 k-points): 15 to 41 s each on 16 vCPUs (AMD EPYC), summing to 33 min.", "r²SCAN DFPT permittivity and Born charges with their ground state (8 atoms, 120 k-points, 6×6×6 k-mesh for the density and further k-points of its own for the field's response): 50 s on 16 vCPUs (AMD EPYC).", "phonopy, phonon spectrum and thermal properties from given force constants (8 atoms): 4 s on 4 vCPUs (Intel Xeon).", "phonopy, phonon spectrum and thermal properties from given force constants (8 atoms): 26 s on 1 vCPU (Intel Xeon).", "phonopy, phonon density of states from given force constants (8 atoms): 12 s on 1 vCPU (Intel Xeon).", "phonopy, phonon dispersion from given force constants (8 atoms): 1 s on 1 vCPU (Intel Xeon).", "Together these used 9.9 vCPU-hours."]}}